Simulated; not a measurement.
{"series": "Adsorption of compounds of C on hydroxylated α-Al₂O₃(0001), with 15.3 bridging OH per nm²", "what_changes": "the ligands", "about": "These values are gathered from the members' own records, and the series may have further members that aren't given here. A pair of members is compared in the methods that have both. The methods disagree on it if two put it in opposite orders, each by more than any stated margin, and it's otherwise too close to tell if one is within that margin. Signs are counted likewise. A percentage is null where the mean size is within the margin. Agreement between methods doesn't show that they're right.", "quantities": [{"quantity": "adsorption energy, in eV", "methods_and_checks": ["Plane-wave PAW DFT, with one adsorbate in a periodic slab's cell. A learned potential proposed the poses, r²SCAN+rVV10 relaxed the best, and the other functionals took its lowest structure, which they relaxed again on metals and left as it was elsewhere, so another form may be lower in them. Each value is for the lowest structure found in which the adsorbate stays whole, counted from the clean slab and the free adsorbate, and is negative for binding. A member that reacted in every start, or in effect in its lowest structure, is missing. Reactions weren't searched for and no barrier was calculated, so a member with no remark on a lower product may be only metastable too. Members can also differ in their cell, as each one's coverage shows, and unlike surfaces in their slab's thickness and in how fully they're ended."], "members": [{"member": "COF2", "note": "0.7 per nm²; hydrogen-bonded; its class is unchecked against measurements", "r²SCAN+rVV10": -0.58, "rev-vdW-DF2": -0.46, "RPBE-D3": -0.42, "HSE06-D3": -0.46, "ωB97M-V": -0.53}, {"member": "CH4", "note": "0.7 per nm²; no bond to the surface; its class is unchecked against measurements", "r²SCAN+rVV10": -0.17, "rev-vdW-DF2": -0.15, "RPBE-D3": -0.2, "HSE06-D3": -0.19, "ωB97M-V": -0.18}, {"member": "CH3F", "note": "0.7 per nm²; hydrogen-bonded; its class is unchecked against measurements", "r²SCAN+rVV10": -0.34, "rev-vdW-DF2": -0.3, "RPBE-D3": -0.32, "HSE06-D3": -0.31, "ωB97M-V": -0.33}, {"member": "CH2F2", "note": "0.7 per nm²; no bond to the surface; its class is unchecked against measurements", "r²SCAN+rVV10": -0.38, "rev-vdW-DF2": -0.31, "RPBE-D3": -0.34, "HSE06-D3": -0.33, "ωB97M-V": -0.37}, {"member": "CH3Cl", "note": "0.7 per nm²; hydrogen-bonded; its class is unchecked against measurements", "r²SCAN+rVV10": -0.39, "rev-vdW-DF2": -0.36, "RPBE-D3": -0.41, "HSE06-D3": -0.42, "ωB97M-V": -0.39}, {"member": "CHF3", "note": "0.7 per nm²; no bond to the surface; its class is unchecked against measurements", "r²SCAN+rVV10": -0.41, "rev-vdW-DF2": -0.34, "RPBE-D3": -0.38, "HSE06-D3": -0.37, "ωB97M-V": -0.42}, {"member": "CF4", "note": "0.7 per nm²; no bond to the surface; its class is unchecked against measurements", "r²SCAN+rVV10": -0.28, "rev-vdW-DF2": -0.2, "RPBE-D3": -0.19, "HSE06-D3": -0.2, "ωB97M-V": -0.27}, {"member": "CH3I", "note": "0.7 per nm²; no bond to the surface; its class is unchecked against measurements", "r²SCAN+rVV10": -0.45, "rev-vdW-DF2": -0.41, "RPBE-D3": -0.45, "HSE06-D3": -0.52, "ωB97M-V": -0.43}, {"member": "CCl4", "note": "0.7 per nm²; hydrogen-bonded; its class is unchecked against measurements", "r²SCAN+rVV10": -0.43, "rev-vdW-DF2": -0.37, "RPBE-D3": -0.42, "HSE06-D3": -0.49, "ωB97M-V": -0.46}, {"member": "CF3I", "note": "0.7 per nm²; I partly bonded to the surface's O at 2.70 Å; its class is unchecked against measurements", "r²SCAN+rVV10": -0.56, "rev-vdW-DF2": -0.53, "RPBE-D3": -0.57, "HSE06-D3": -0.64, "ωB97M-V": -0.54}], "agreement": {"margin": 0.05, "all methods": {"on_each_member's_sign": {"agree": 10, "disagree": 0}, "on_each_pair's_order": {"agree": 27, "disagree": 1, "too_close_to_tell": 17}}, "rev-vdW-DF2 against r²SCAN+rVV10": {"on_each_member's_sign": {"agree": 10, "disagree": 0}, "on_each_pair's_order": {"agree": 30, "disagree": 0, "too_close_to_tell": 15}, "mean_difference": 0.056, "mean_absolute_difference_as_percent_of_the_mean_size": 14.0, "mean_absolute_difference_in_changes_between_members_as_percent_of_their_mean_size": 24.5}, "RPBE-D3 against r²SCAN+rVV10": {"on_each_member's_sign": {"agree": 10, "disagree": 0}, "on_each_pair's_order": {"agree": 28, "disagree": 0, "too_close_to_tell": 17}, "mean_difference": 0.029, "mean_absolute_difference_as_percent_of_the_mean_size": 10.3, "mean_absolute_difference_in_changes_between_members_as_percent_of_their_mean_size": 44.4}, "HSE06-D3 against r²SCAN+rVV10": {"on_each_member's_sign": {"agree": 10, "disagree": 0}, "on_each_pair's_order": {"agree": 30, "disagree": 1, "too_close_to_tell": 14}, "mean_difference": 0.006, "mean_absolute_difference_as_percent_of_the_mean_size": 14.5, "mean_absolute_difference_in_changes_between_members_as_percent_of_their_mean_size": 57.5}, "ωB97M-V against r²SCAN+rVV10": {"on_each_member's_sign": {"agree": 10, "disagree": 0}, "on_each_pair's_order": {"agree": 33, "disagree": 0, "too_close_to_tell": 12}, "mean_difference": 0.007, "mean_absolute_difference_as_percent_of_the_mean_size": 4.3, "mean_absolute_difference_in_changes_between_members_as_percent_of_their_mean_size": 17.4}}}]}